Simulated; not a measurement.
{"film": "amorphous InGaZnO₄ (cooled at 270 K/ps)", "defect": "an oxygen vacancy", "series": "Oxygen vacancies in amorphous InGaZnO₄ (cooled at 270 K/ps), from site to site", "method": "Plane-wave PAW DFT in our DFT code, at the one k-point (¼, ¼, ¼) and at the film's own fixed lattice. r²SCAN found the structures, with the middle of a smooth cutoff at 330 eV in the searches and then at 540 eV. HSE06, DD-PBE0 and HISS are single points at those structures, at 510 eV. DD-PBE0 has 1/ε∞ = 0.279 of exact exchange, by the film's calculated ε∞, and HISS is a double range-separated hybrid. An even number of electrons was relaxed without spin, and then tested for a lower magnetic state in r²SCAN, but in the hybrids only at saddles with a narrow gap. \"HSE06, relaxed\" is no single point, but has each structure converged again in HSE06. At each charge DFT relaxed starting structures about the site, and for a full shell that stayed there a learned potential proposed more. The lowest form at the site was taken, which needn't be the lowest in the cell. Where hops were searched, it then settled, step by step, into any lower minimum that it reaches with its electrons kept, either over less than 0.2 eV or, if that minimum is no hop away, by a way no higher than its lowest hop. Values are for the settled form unless they say otherwise. A vacancy lies at that O site of the perfect film which is left over when all O are matched to those by the least movement, so it can move while trapped electrons stay on some of the same metals. An ionised one often settles at another site, and its main level then includes that move. Annealing, which wasn't done, would let an ionised one find lower sites and the glass close up further about it, and so raise its levels. A hop moves an O or H by over 1.5 Å to another site, or changes what an H is bonded to. It keeps any trapped electrons at every minimum and saddle on its way, and in r²SCAN has a barrier back of at least 0.15 eV. Its barrier is r²SCAN's highest saddle over the start, with no zero-point energy or correction for images. Where it has several, those within 0.1 eV of that one were tested too, and some lower ones, as where its prefactor is large. Its rate adds the waiting time over any of them that lengthens the wait by a quarter or more in some method. An untested one may still be the slowest. A rate is along that one way, and counts no time in any minimum but the start. A hop's end may fall further. A single hop may be undone, so these aren't the activation energies of diffusion. Climbing-image nudged elastic bands (NEBs) ran towards the likeliest neighbouring minima. A saddle was sought at each hump, and any that converged was relaxed down both sides, until saddles, or NEBs with no hump, joined the two ends, or a few rounds had run. The lowest hops found are given, with each sort of end in turn. Rates are from harmonic transition-state theory with quantum modes and no thermal expansion, times Skodje and Truhlar's tunnelling factor for a parabolic barrier. A prefactor is one saddle's rate divided by exp(−barrier/kT), so it includes the zero-point energy, which the barrier leaves out. Every method's rate has r²SCAN's prefactor, in which any other mode within 15 cm⁻¹ of zero counts as 15. The modes are the whole cell's, at the lower cutoff. Structures and charges are r²SCAN's. In, Ga and Zn count as bonded to O within 2.65, 2.35 and 2.5 Å, and to H within 2.45, 2.2 and 2.25. A bond to O is broken or made if it passes that by 0.15 Å on both sides. Coordinates are in Å from the O, the vacant site, the H or the middle of two H.", "film's_making": "The film is modelled by 8 cubic, periodic and stoichiometric cells of 168 atoms, with no surface and no hydrogen of their own. A learned potential cooled each from a melt, at 270 K/ps from 1,900 to 700 K, at no pressure. r²SCAN relaxed the cells to zero pressure, though a cube keeps a shear stress of about 1 GPa, and aged them: it put a vacancy (neutral, and +2) or a proton at each O, or a hydride beside each metal atom, relaxed, undid that and relaxed again, and kept any form that was over 0.04 eV lower with no O–O or metal–metal bond. A wider search can still find lower ones. A sputtered or ALD film isn't made so, and its structure may differ.", "known_errors": "At 34 sites r²SCAN's search was repeated with twice the effort and another seed. Of their 50 lowest barriers, 37 stayed within 0.05 eV. The rest moved by a median of 24%, and three several-fold, mostly as the defect began in another form. At the full cutoff and with opposite finite differences, 12 hops' r²SCAN prefactors moved by 0.08 of a decade (root mean square; 20%), but the harmonic approximation itself wasn't tested. Converged again in cells eight times as large, in r²SCAN at the lower cutoff, 61 barriers moved by 0.10 eV (root mean square; 12% of their mean), and most where the defect rearranges the film widely. Nine more had saddles whose filled level lay over r²SCAN's conduction edge or within 0.3 eV of it, and at least four of those ionised. Even with their electrons kept at the defect, the nine fell by 25% on average (17% in HSE06 at those structures), and two by over 75%. At the same structures, 31 r²SCAN barriers differed in VASP by 0.05 eV (root mean square; 6%). Against the RPA at the same structures, 36 barriers of defects with H were on average 12% lower in r²SCAN, and 7 to 8% in HSE06 and DD-PBE0, while HISS's scattered by 12%. For 24 of bare vacancies, the root mean square difference was 5% in HSE06 and DD-PBE0, 10% in r²SCAN and 14% in HISS. ", "lab_check": "We found no measured barrier or rate that is known to be this defect's, so these values are unchecked. Models of films' anneals and transistors' drift that were built on like calculations have missed their tests against measurements.", "cell": {"atoms": "In24 Ga24 Zn24 O96", "side_Å": 12.91, "film's_density_g/cm³": 5.75}, "site": "cell 6, site 118 (In2Ga), an O that was chosen at random, apart from its cell's others", "charges": [{"charge": "+2", "start": {"vacant_O_site_in_the_perfect_film,_which_isn't_the_chosen_one": {"its_metals_(and_how_many_O_each_has)": "Zn at 1.93 Å (4 O), Zn at 1.94 Å (3 O), Zn at 1.98 Å (4 O), In at 2.34 Å (6 O)", "Bader_charge_e": -1.27, "electron's_potential_energy_over_the_mean_at_O_eV": 0.12}}, "search": "20 relaxations at neighbouring places, 63 NEBs and 55 saddles", "hops": [{"hop": "the vacancy moves", "saddles_on_the_way": 2, "at_the_highest": "a rearrangement on the way", "film's_change": {"furthest_move": "O by 1.71 Å", "move_over_0.5_Å": "10 O, 5 In, 4 Zn and 1 Ga", "bonds_broken": "9 In–O, 1 Ga–O and 4 Zn–O", "bonds_made": "9 In–O, 1 Ga–O and 4 Zn–O"}, "saddle": {"its_unstable_mode_moves_most": "In", "moving_O's_metals": "Zn at 1.91 Å (3 O), Zn at 1.96 Å (4 O), In at 2.28 Å (6 O)", "atoms_within_3.5_Å_of_the_moving_O_xyz": "O 0.00 0.00 0.00; Zn 0.72 1.01 1.45; Zn -0.95 0.48 -1.65; In 1.48 -1.05 -1.39; In -2.41 -1.08 0.65; In 0.77 -1.67 2.04; O -2.16 -1.16 -1.44; O 2.27 -0.16 1.79; O 0.51 0.36 -2.97; O 1.65 -2.54 0.26; O 2.80 0.67 -1.09; O -2.51 0.59 1.88; O -1.28 -2.33 1.83; O -2.18 1.94 -1.49; O 0.21 -2.63 -2.14; O -0.19 -0.37 3.40", "imaginary_wavenumber_cm⁻¹": 66}, "end": {"metals_about_the_emptied_site": "In3Zn"}, "end_over_the_start_eV": {"r²SCAN": 0.69, "HSE06": 0.76, "DD-PBE0": 0.78, "HISS": 0.91, "HSE06, relaxed": 0.74}, "barrier_eV": {"r²SCAN": 0.92, "HSE06": 1.0, "DD-PBE0": 0.99, "HISS": 1.03, "HSE06, relaxed": 0.98}, "barrier's_range_across_methods": {"eV": 0.11, "percent_of_their_mean": 11}, "zero-point_change_eV": 0.02, "rates": {"100 °C": {"prefactor_THz": 2.9, "log10_of_the_rate_per_second": {"r²SCAN": 0.1, "HSE06": -1.0, "DD-PBE0": -0.9, "HISS": -1.4, "HSE06, relaxed": -0.8}, "range_in_decades": 1.5}, "250 °C": {"prefactor_THz": 3.3, "log10_of_the_rate_per_second": {"r²SCAN": 3.7, "HSE06": 2.9, "DD-PBE0": 3.0, "HISS": 2.6, "HSE06, relaxed": 3.1}, "range_in_decades": 1.1}, "400 °C": {"prefactor_THz": 3.6, "log10_of_the_rate_per_second": {"r²SCAN": 5.7, "HSE06": 5.1, "DD-PBE0": 5.1, "HISS": 4.9, "HSE06, relaxed": 5.2}, "range_in_decades": 0.8}}}, {"hop": "the vacancy moves", "saddles_on_the_way": 5, "at_the_highest": "a rearrangement on the way", "film's_change": {"furthest_move": "O by 1.85 Å", "move_over_0.5_Å": "4 O and 5 Zn", "bonds_broken": "4 In–O and 4 Zn–O", "bonds_made": "4 Zn–O"}, "saddle": {"its_unstable_mode_moves_most": "O", "moving_O's_metals": "Zn at 1.95 Å (4 O), In at 2.04 Å (4 O), In at 2.22 Å (5 O)", "atoms_within_3.5_Å_of_the_moving_O_xyz": "O 0.00 0.00 0.00; Zn -1.19 -1.50 -0.38; In -0.74 1.51 -1.16; In 1.95 0.89 0.57; O 0.57 2.05 1.64; Zn 0.90 -2.01 1.55; O -0.07 -2.13 -1.88; Ga 1.48 -1.23 -2.19; O 2.30 -0.75 1.66; O 2.66 0.02 -1.37; In -0.71 0.89 2.78; O -0.77 -2.93 1.02; O -3.06 -1.17 -0.51; O 0.90 2.52 -2.01; O -1.56 0.77 -2.88; O -0.13 -1.06 3.19; O -1.66 2.99 -0.13", "imaginary_wavenumber_cm⁻¹": 44}, "end": {"metals_about_the_emptied_site": "In2GaZn"}, "end_over_the_start_eV": {"r²SCAN": 0.87, "HSE06": 0.86, "DD-PBE0": 0.86, "HISS": 0.86, "HSE06, relaxed": 0.84}, "barrier_eV": {"r²SCAN": 1.14, "HSE06": 1.07, "DD-PBE0": 1.07, "HISS": 1.02, "HSE06, relaxed": 1.05}, "barrier's_range_across_methods": {"eV": 0.12, "percent_of_their_mean": 11}, "zero-point_change_eV": 0.01, "other_saddles_that_slow_it": [{"over_r²SCAN's_highest_eV": {"r²SCAN": -0.1, "HSE06": -0.06, "DD-PBE0": -0.05, "HISS": -0.02}, "imaginary_wavenumber_cm⁻¹": 58, "zero-point_change_eV": 0.01, "prefactor_THz": {"100 °C": 130.0, "250 °C": 150.0, "400 °C": 160.0}}, {"over_r²SCAN's_highest_eV": {"r²SCAN": -0.19, "HSE06": -0.09, "DD-PBE0": -0.07, "HISS": 0.04}, "imaginary_wavenumber_cm⁻¹": 61, "zero-point_change_eV": -0.03, "prefactor_THz": {"100 °C": 94.0, "250 °C": 90.0, "400 °C": 89.0}}, {"over_r²SCAN's_highest_eV": {"r²SCAN": -0.31, "HSE06": -0.05, "DD-PBE0": 0.01, "HISS": 0.29}, "imaginary_wavenumber_cm⁻¹": 97, "zero-point_change_eV": -0.09, "prefactor_THz": {"100 °C": 390.0, "250 °C": 280.0, "400 °C": 240.0}}], "rates": {"100 °C": {"prefactor_THz": 140.0, "log10_of_the_rate_per_second": {"r²SCAN": -1.3, "HSE06": -0.4, "DD-PBE0": -0.5, "HISS": -3.1, "HSE06, relaxed": -0.1}, "range_in_decades": 3.0}, "250 °C": {"prefactor_THz": 170.0, "log10_of_the_rate_per_second": {"r²SCAN": 3.2, "HSE06": 3.7, "DD-PBE0": 3.5, "HISS": 1.8, "HSE06, relaxed": 3.9}, "range_in_decades": 2.1}, "400 °C": {"prefactor_THz": 180.0, "log10_of_the_rate_per_second": {"r²SCAN": 5.6, "HSE06": 5.9, "DD-PBE0": 5.8, "HISS": 4.5, "HSE06, relaxed": 6.1}, "range_in_decades": 1.6}}, "notes": ["Its rates count the other saddles given too, while the barrier and the prefactor beside them are those of r²SCAN's highest alone. A height over it is from single points at both saddles, as the search left them, with spin tested only at a narrow gap. Relaxed HSE06 takes HSE06's."]}, {"hop": "the vacancy moves", "saddles_on_the_way": 5, "at_the_highest": "a rearrangement on the way", "film's_change": {"furthest_move": "O by 1.85 Å", "move_over_0.5_Å": "12 O, 6 Zn, 4 In and 1 Ga", "bonds_broken": "9 In–O, 3 Ga–O and 7 Zn–O", "bonds_made": "6 In–O, 2 Ga–O and 7 Zn–O"}, "saddle": {"its_unstable_mode_moves_most": "O", "moving_O's_metals": "Ga at 1.81 Å (4 O), In at 2.10 Å (6 O), Zn at 2.49 Å (4 O)", "atoms_within_3.5_Å_of_the_moving_O_xyz": "O 0.00 0.00 0.00; Ga -1.32 1.10 0.56; In 1.92 0.09 0.86; Zn 0.02 1.59 -1.92; O 1.27 -1.92 1.52; O -1.75 1.89 -1.08; In -0.49 -2.76 -0.03; O -1.70 -1.87 -1.44; O -0.72 2.44 1.67; O 2.81 -1.03 -0.83; O 0.59 0.11 -3.07; O 2.03 2.33 0.77; Ga -0.85 -1.03 -2.90; O -2.94 0.77 1.44; Ga -0.11 -1.96 2.81", "imaginary_wavenumber_cm⁻¹": 105}, "end": {"metals_about_the_emptied_site": "In2Zn2"}, "end_over_the_start_eV": {"r²SCAN": 1.16, "HSE06": 1.06, "DD-PBE0": 1.07, "HISS": 1.06, "HSE06, relaxed": 1.02}, "barrier_eV": {"r²SCAN": 1.32, "HSE06": 1.3, "DD-PBE0": 1.33, "HISS": 1.43, "HSE06, relaxed": 1.24}, "barrier's_range_across_methods": {"eV": 0.19, "percent_of_their_mean": 15}, "zero-point_change_eV": -0.02, "other_saddles_that_slow_it": [{"over_r²SCAN's_highest_eV": {"r²SCAN": -0.04, "HSE06": 0.0, "DD-PBE0": 0.01, "HISS": 0.06}, "imaginary_wavenumber_cm⁻¹": 34, "zero-point_change_eV": -0.03, "prefactor_THz": {"100 °C": 8.3, "250 °C": 7.5, "400 °C": 7.1}}], "rates": {"100 °C": {"prefactor_THz": 40.0, "log10_of_the_rate_per_second": {"r²SCAN": -4.6, "HSE06": -4.6, "DD-PBE0": -5.1, "HISS": -7.3, "HSE06, relaxed": -3.9}, "range_in_decades": 3.4}, "250 °C": {"prefactor_THz": 39.0, "log10_of_the_rate_per_second": {"r²SCAN": 0.4, "HSE06": 0.3, "DD-PBE0": 0.0, "HISS": -1.5, "HSE06, relaxed": 0.9}, "range_in_decades": 2.4}, "400 °C": {"prefactor_THz": 39.0, "log10_of_the_rate_per_second": {"r²SCAN": 3.1, "HSE06": 3.1, "DD-PBE0": 2.8, "HISS": 1.6, "HSE06, relaxed": 3.5}, "range_in_decades": 1.9}}, "notes": ["Its rates count the other saddle given too, while the barrier and the prefactor beside them are those of r²SCAN's highest alone. A height over it is from single points at both saddles, as the search left them, with spin tested only at a narrow gap. Relaxed HSE06 takes HSE06's."]}]}, {"charge": "0", "start": {"vacant_O_site_in_the_perfect_film": {"its_metals_(and_how_many_O_each_has)": "Ga at 1.82 Å (4 O), In at 2.14 Å (6 O), In at 2.32 Å (5 O)", "Bader_charge_e": -1.28, "electron's_potential_energy_over_the_mean_at_O_eV": -0.15}, "trapped_electrons": {"of_the_highest_filled_level": "Ga with 3 O has 25% (and gains 0.71 e), In with 5 O has 14% (and gains 0.42 e)", "closest_of_those_metals": "Ga–In at 2.76 Å, against 3.61 in the perfect film"}}, "search": "12 relaxations at neighbouring places, 23 NEBs and 28 saddles", "ionising": "It can give electrons to the conduction band. In r²SCAN the lowest such way found has its top 0.42 eV over the start. That is only an upper bound, and has no rate, since the band lies well over its true edge at this k-point. That way is lower than any hop that was found at this charge, so in r²SCAN it would probably ionise first.", "hops": [{"hop": "the vacancy moves", "saddles_on_the_way": 3, "film's_change": {"furthest_move": "O by 3.04 Å", "move_over_0.5_Å": "5 O, 2 Ga, 3 Zn and 3 In", "bonds_broken": "4 In–O, 2 Ga–O and 2 Zn–O", "bonds_made": "3 In–O, 3 Ga–O and 1 Zn–O"}, "saddle": {"its_unstable_mode_moves_most": "O", "moving_O's_metals": "In at 2.14 Å (5 O), Ga at 2.22 Å (4 O), In at 2.23 Å (4 O), In at 2.28 Å (5 O)", "atoms_within_3.5_Å_of_the_moving_O_xyz": "O 0.00 0.00 0.00; In -1.05 0.93 -1.61; Ga 1.21 1.61 0.93; In 0.42 -1.94 -1.03; In -1.84 -0.79 1.10; O -2.64 1.11 0.25; O 2.07 -1.34 1.49; O 2.31 -1.52 -1.82; O -1.87 0.49 2.77; O 1.03 1.47 2.86; O -2.43 -0.48 -2.41", "imaginary_wavenumber_cm⁻¹": 223}, "end": {"trapped_electrons": {"of_the_highest_filled_level": "In with 3 O has 18% (and gains 0.72 e), In with 5 O has 7% (and gains 0.30 e)", "closest_of_those_metals": "In–In at 2.93 Å, against 3.46 in the perfect film"}, "metals_about_the_emptied_site": "In3"}, "end_over_the_start_eV": {"r²SCAN": -0.33, "HSE06": -0.31, "DD-PBE0": -0.31, "HISS": -0.33, "HSE06, relaxed": -0.28}, "barrier_eV": {"r²SCAN": 0.97, "HSE06": 1.16, "DD-PBE0": 1.27, "HISS": 1.55, "HSE06, relaxed": 1.18}, "barrier's_range_across_methods": {"eV": 0.57, "percent_of_their_mean": 47}, "zero-point_change_eV": -0.05, "rates": {"100 °C": {"prefactor_THz": 36.0, "log10_of_the_rate_per_second": {"HSE06": -2.2, "DD-PBE0": -3.6, "HISS": -7.4, "HSE06, relaxed": -2.4}, "range_in_decades": 5.2}, "250 °C": {"prefactor_THz": 31.0, "log10_of_the_rate_per_second": {"HSE06": 2.3, "DD-PBE0": 1.2, "HISS": -1.4, "HSE06, relaxed": 2.1}, "range_in_decades": 3.7}, "400 °C": {"prefactor_THz": 29.0, "log10_of_the_rate_per_second": {"HSE06": 4.7, "DD-PBE0": 3.9, "HISS": 1.9, "HSE06, relaxed": 4.6}, "range_in_decades": 2.9}}, "notes": ["At the saddle, in r²SCAN, the highest filled level lies over the conduction edge or within 0.3 eV of it, so in a larger cell the band may take its electrons."]}]}], "note_on_the_runs": "A run of rough relaxations has up to four, with the time of all and the steps of the longest.", "run_times": ["rough r²SCAN relaxations of a search, in our DFT code, 9 runs (167 atoms): 295 to 573 s each on 8 vCPUs (AMD EPYC).", "rough r²SCAN bands, with their saddles and descents, in our DFT code, 86 runs (167 atoms): 108 to 2,153 s each on 8 vCPUs (AMD EPYC, Intel Xeon).", "r²SCAN saddle search and single point, in our DFT code, 5 runs (167 atoms): 265 to 397 s each on 8 vCPUs (AMD EPYC).", "single points in HSE06, DD-PBE0, HISS, with the search for lower states, in our DFT code, 8 runs (167 atoms): 37 to 118 s each on one H200.", "HSE06 saddle search and single point, in our DFT code, 3 runs (167 atoms): 28 to 36 s each on one H200.", "r²SCAN relaxation and single point, in our DFT code, 4 runs (167 atoms): 199 to 350 s each on 8 vCPUs (AMD EPYC, Intel Xeon).", "HSE06 relaxation and single point, in our DFT code, 4 runs (167 atoms): 23 to 28 s each on one H200.", "the whole cell's rough r²SCAN force constants, by finite differences, in our DFT code, 5 runs (167 atoms): 161 to 261 s each on one H200.", "HSE06 saddle search and single point, in our DFT code (167 atoms): 36 s on one H100.", "the whole cell's rough r²SCAN force constants, by finite differences, in our DFT code, 5 runs (167 atoms): 173 to 191 s each on one H100.", "single points in r²SCAN, HSE06, DD-PBE0, HISS, with the search for lower states, in our DFT code, 6 runs (167 atoms): 40 to 44 s each on one H100."]}